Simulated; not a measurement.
{"property": "ideal shear strength", "host": "GaAs", "host_structure": "zinc-blende", "load": "shear on (1 1 1) along [1 1 -2]", "guest": "Sc on 1 of 8 Ga sites", "cell": "Ga7ScAs8", "series": ["The ideal strength of zinc-blende GaAs in shear on (1 1 1) along [1 1 -2], with a guest on 1 of 8 Ga sites", "The ideal strength of zinc-blende GaAs in shear on (1 1 1) along [1 1 -2], by its share of Sc on Ga sites"], "definition": "The crystal's (1 1 1) planes, whose normal is z, are sheared evenly towards [1 1 -2], which is x, with its atoms and the other five stresses relaxed. The guests form an ordered, neutral superlattice, whether or not so much would dissolve. Its planes of guests can set the peak, so a random solution's strength may be quite different. The ideal strength is the first peak of the true stress against the engineering strain, along a path that keeps the cell's periodicity and the symmetry that the load leaves. It is an upper bound for a crystal with no defects, and real ones usually fail far below it. But where a guest's first peak comes at under 65% of the strain of the pure host's, its path is followed on, and a clearly higher peak is given in its place, unless the cell keeps a strain of over 5% along the load, or a change in energy of over 0.2 eV, once it's unloaded from there.", "method": "r²SCAN, PBEsol and RPBE each relaxed the crystal and followed its own path, in VASP 6.6.1 (a patched build), in a cell of 16 atoms with 216 k-points and Gaussian smearing of 0.1 eV. All values are from plane waves to 600 eV and the PAW datasets Ga_h, Sc_sv_GW and As_d. Stresses were corrected for the basis's Pulay stress. An optimiser of ours relaxed whatever the load's symmetry leaves free, until what was left should change the stress by about 1% or 0.02 GPa, though a point, even the peak, can be some 6% high where the crystal is about to give way. The highest point was then nudged, within that symmetry, and relaxed again more tightly. A fall of under 2% or 0.1 GPa isn't counted as a peak. The peak is the highest calculated point, so its strain can be off by half a step, and its stress can be about 2% low. HSE06 is a single point at r²SCAN's peak, on 8 k-points. Its stress is the slope of its energy along that path, with r²SCAN's change to the finer mesh added, so it only estimates its own peak. The runs had no spin, and at the highest stress a start from parallel moments found no lower state. With no load, the cell was also relaxed from a shake, which found nothing over 0.015 eV lower. It was then relaxed with each unlike bond of the guest pulled open by 1 Å, which found nothing over 0.01 eV lower. The pure host's path, on its own usual k-mesh, was tested near its highest stress, and further back if it was unstable there. The test took the phonons by finite displacements (Phonopy), at the 16 wavevectors of a supercell of 32 atoms with 64 k-points, and long waves in every direction from the elastic constants under that stress. It misses instabilities at other wavevectors, and any that has healed by that strain. Wavevectors are in the conventional cell's reciprocal vectors. Gaps are those on the k-mesh. There is no spin–orbit coupling, zero-point motion or temperature.", "known_errors": "Values of this sort haven't been checked against measurements. In a sample of cases, a finer k-mesh with less smearing moved most peaks by under 1%, but several metals' by up to 7%. Where a curve pauses, the mesh can also decide whether that pause counts as the first peak, and so change the value severalfold. Single points in a second code, our DFT code, on the same structures gave most peak stresses within 2%, and all over 1 GPa within 6%. Where PBEsol's peak was estimated in the same way as HSE06's, as a test, it missed that functional's own by 1% at the median, but by over 10% in a few cases. ", "doubts": ["Some of these results are doubtful; see the notes after them."], "peak_stress_GPa": {"r2SCAN": 4.06, "PBEsol": 2.74, "RPBE": 3.21, "HSE06": 3.96}, "agreement": "The methods span 1.32 GPa, or 38% of their mean size.", "strain_at_the_peak_percent": {"r2SCAN": 34.1, "PBEsol": 15.8, "RPBE": 19.2}, "how_the_path_ends": {"r2SCAN": "The stress has a first peak of 3.48 GPa at a strain of 17.5%, where the guest probably rearranges, and then climbs higher. The stress falls steeply or the crystal gives way between the peak and a strain of 35.0%. Unloaded from the later peak, the cell returns to its unstrained shape and energy.", "PBEsol": "The stress passes through a smooth peak. Followed on, it climbs to 3.31 GPa at a strain of 35.9%. But that is another structure's peak, since the cell, once unloaded from there, is left with a strain of 14.4% along the load and 5% less volume, and lies 0.63 eV above its start.", "RPBE": "The stress passes through a smooth peak. Followed on to a strain of 38.5%, it didn't climb clearly higher."}, "earlier_instability": "Whether a distortion that the path forbids sets in earlier wasn't tested. In r²SCAN, in the pure host, no tested phonon or long wave is clearly unstable at a strain of 28.0%, where the stress is 97% of its highest.", "pure_host_peak_stress_on_the_same_k_points_GPa": {"r2SCAN": 6.35, "PBEsol": 5.04, "RPBE": 5.3}, "change_from_the_pure_host_percent": {"r2SCAN": -36.1, "PBEsol": -45.7, "RPBE": -39.5}, "agreement_on_the_change": "The methods agree on the sign. They span 9.6 percentage points, or 24% of their mean size.", "unstrained_crystal": {"space_group": "F-43m (216)", "conventional_cell_to_which_the_indices_refer_as_a_mean_over_the_supercell": {"r2SCAN": {"a_ang": 5.735}, "PBEsol": {"a_ang": 5.722}, "RPBE": {"a_ang": 5.866}}, "volume_that_the_guest_adds_good_to_about_1_r2SCAN_ang3": 12.7, "structure_r2SCAN": {"cell_ang": [[-2.341, 4.055, 6.622], [-2.341, -4.055, 6.622], [4.683, 0.0, 6.622]], "atoms_ang": ["As 0.000 0.000 2.571", "Ga 2.335 0.000 3.316", "As 2.258 0.000 5.765", "Ga -1.167 -2.022 3.316", "As -1.129 -1.956 5.765", "Ga 1.167 -2.022 6.618", "As 1.171 -2.028 9.105", "Ga -1.167 2.022 3.316", "As -1.129 1.956 5.765", "Ga 1.167 2.022 6.618", "As 1.171 2.028 9.105", "Ga -2.335 0.000 6.618", "As -2.342 0.000 9.105", "Ga 0.000 0.000 9.933", "As 0.000 0.000 12.417", "Sc 0.000 0.000 0.000"]}}, "path_r2SCAN": {"columns": ["strain_percent", "stress_GPa", "energy_meV_per_atom", "volume_change_percent", "strain_along_z_percent", "the_Ga–As_bond_that_stretches_most_ang", "gap_eV"], "rows": ["0.0 | 0.0 | 0.0 | 0.0 | 0.0 | 2.488 | 0.98", "1.4 | 0.4 | 0.5 | 0.0 | 0.0 | 2.492 | 0.93", "3.5 | 0.99 | 2.7 | 0.0 | 0.0 | 2.499 | 0.86", "7.0 | 1.85 | 10.2 | -0.1 | 0.1 | 2.51 | 0.74", "10.5 | 2.59 | 21.8 | -0.3 | 0.2 | 2.521 | 0.62", "14.0 | 3.16 | 36.9 | -0.6 | 0.3 | 2.533 | 0.54", "17.5 | 3.48 | 54.5 | -1.1 | 0.4 | 2.551 | 0.52", "19.2 | 3.37 | 63.6 | -1.6 | 0.5 | 2.568 | 0.47", "22.8 | 2.26 | 75.7 | -4.5 | 0.1 | 2.663 | 0.0", "26.2 | 2.89 | 88.8 | -4.9 | 0.0 | 2.684 | 0.02", "29.8 | 3.47 | 105.1 | -5.2 | -0.1 | 2.706 | 0.0", "33.2 | 3.97 | 124.2 | -5.6 | -0.3 | 2.727 | 0.0", "34.1 | 4.06 | 129.4 | -5.7 | -0.3 | 2.787 | 0.0"]}, "path_PBEsol_strain_percent_and_stress_GPa": "0.0 0.0; 1.4 0.36; 3.5 0.87; 7.0 1.62; 10.5 2.24; 12.2 2.48; 14.0 2.66; 15.3 2.73; 15.8 2.74; 16.6 2.65; 17.5 0.73", "path_RPBE_strain_percent_and_stress_GPa": "0.0 0.0; 1.4 0.35; 3.5 0.84; 7.0 1.59; 10.5 2.23; 14.0 2.76; 17.5 3.12; 19.2 3.21; 21.0 3.12; 24.5 2.13", "at_the_highest_stress_r2SCAN": {"space_group": "Cm (8)", "stresses_xx_yy_zz_yz_xz_xy_GPa_tension_positive": [-0.01, -0.01, 0.0, 0.0, 4.06, 0.0], "bonds_in_the_cell_with_their_lengths_unstrained_and_here_ang": ["2 Ga–As: 2.49 to 2.79", "2 Ga–As: 2.49 to 2.69", "2 Sc–As: 2.57 to 2.73", "2 Ga–As: 2.49 to 2.64", "1 Sc–As: 2.57 to 2.65", "1 Sc–As: 2.57 to 2.64", "2 Ga–As: 2.45 to 2.50", "7 more sets", "2 Ga–As: 2.45 to 2.40", "2 Ga–As: 2.49 to 2.43", "2 Ga–As: 2.45 to 2.39"], "new_neighbours_ang": ["2 Sc–As: 2.82"], "structure": {"cell_ang": [[0.065, 4.092, 6.604], [0.065, -4.092, 6.604], [6.649, 0.0, 6.604]], "atoms_ang": ["As 1.138 0.000 2.584", "Ga 3.483 0.000 3.111", "As 4.072 0.000 5.436", "Ga 0.235 -2.065 3.548", "As 0.712 -2.228 5.987", "Ga 3.164 -2.063 6.429", "As 4.456 -1.995 8.785", "Ga 0.235 2.065 3.548", "As 0.712 2.228 5.987", "Ga 3.164 2.063 6.429", "As 4.456 1.995 8.785", "Ga 0.081 0.000 6.588", "As 1.054 0.000 9.046", "Ga 3.434 0.000 9.834", "As 4.285 0.000 12.192", "Sc -0.790 0.000 0.771"]}}, "gaps_there_on_HSE06's_mesh_eV": {"HSE06": 0.04, "r2SCAN": 0.13}, "notes_on_the_results": {"doubts": ["HSE06's estimate is rough, since on its coarser k-mesh the same estimate of r²SCAN's own stress is 20% off.", "In r²SCAN the structure changes abruptly, or the stress dips, just past 17.5% strain and 3.48 GPa, so its highest stress may be another form's.", "The functionals peak at very different strains, so they may not fail in the same way."]}, "run_times": ["r²SCAN relaxation of the crystal, in VASP, 2 runs (2 atoms): 92 to 220 s each on 16 vCPUs (AMD EPYC).", "r²SCAN relaxations of the crystal with its guest, in VASP (16 atoms): 1,840 s on 32 vCPUs (AMD EPYC).", "r²SCAN relaxation of the crystal, in VASP, 3 runs (16 atoms): 3,171 to 16,561 s each on 32 vCPUs (AMD EPYC, Intel Xeon).", "r²SCAN relaxations along the path, in VASP, 24 runs (16 atoms): 1,302 to 11,624 s each on 32 vCPUs (AMD EPYC, Intel Xeon).", "r²SCAN relaxations along the path, in VASP, 9 runs (2 atoms): 674 to 1,684 s each on 16 vCPUs (AMD EPYC).", "r²SCAN phonons and stiffness of the unstrained crystal, in VASP (32 atoms): 3,883 s on 32 vCPUs (AMD EPYC).", "r²SCAN phonons and stiffness of the strained crystal, in VASP (32 atoms): 16,834 s on 32 vCPUs (AMD EPYC).", "r²SCAN single point at the peak, and a trial of moments, in VASP (16 atoms): 3,717 s on 32 vCPUs (Intel Xeon).", "HSE06 single point at the peak, in VASP (16 atoms): 3,191 s on 32 vCPUs (Intel Xeon).", "r²SCAN single point at the peak, in VASP (16 atoms): 231 s on 32 vCPUs (Intel Xeon).", "PBEsol relaxation of the crystal, in VASP, 2 runs (16 atoms): 133 to 1,721 s each on 32 vCPUs (AMD EPYC, Intel Xeon).", "PBEsol relaxations along the path, in VASP, 14 runs (16 atoms): 763 to 3,874 s each on 32 vCPUs (AMD EPYC, Intel Xeon).", "PBEsol relaxation of the crystal, in VASP (2 atoms): 13 s on 16 vCPUs (AMD EPYC).", "PBEsol relaxations along the path, in VASP (2 atoms): 571 s on 16 vCPUs (AMD EPYC).", "RPBE relaxation of the crystal, in VASP (16 atoms): 227 s on 32 vCPUs (Intel Xeon).", "RPBE relaxations along the path, in VASP, 8 runs (16 atoms): 815 to 4,487 s each on 32 vCPUs (AMD EPYC, Intel Xeon).", "RPBE relaxation of the crystal, in VASP (2 atoms): 30 s on 16 vCPUs (AMD EPYC).", "RPBE relaxations along the path, in VASP (2 atoms): 781 s on 16 vCPUs (AMD EPYC)."]}